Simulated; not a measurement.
{"material": "F-43m CdSe(111)A on P-3m1 GeSb₄Te₇(0001)", "family": "junctions of semiconductors and insulators", "design": {"substrate": "GeSb4Te7", "film": "CdSe F-43m", "fit": 1}, "method": "Our DFT code. r²SCAN+rVV10 with PAW at 480 eV and a dipole correction, on two stoichiometric slabs that meet at one interface, in vacuum. A metal's slab is about 12 Å thick, and another's about 18 to 22 Å, or less in the densest crystals. The learned potential PET-MAD, with D3, thins the strained film, relaxes each slab's far face, and searches the placings of a few stored endings. It moves a magnetic metal, and some other magnets, only as a whole, and those thin as a usual metal does. For up to three pairs of endings, DFT then relaxes up to 6 Å on each side of the interface, with the rest of the film rigid, and the same atoms of each slab alone. The values are those of the pair with the highest work of separation less the cost of its two cuts, which is the potential's less what the bare slabs gain in DFT. Band edges are the unstrained bulk crystals' in HSE06, plus spin–orbit shifts from r²SCAN in VASP where an element is as heavy as Cu (in a magnet, only with Se, Br, Te or I). They are lined up by the atoms' potentials in each slab's middle, and followed to the interface along any field there. Where a metal's carriers enter r²SCAN's own bands, they are read just behind the relaxed atoms. The crystals were relaxed once beforehand in VASP's r²SCAN+rVV10, and PET-MAD ranked their faces.", "check_against_measurements": {"summary": "The valence offsets were compared with published measurements on 103 pairs, whatever face was measured, and the conduction offsets on 40, many of them derived from measured gaps. They were 0.91 and 0.93 eV off (root mean square). Half of the valence offsets were within 0.38 eV, but 19 missed by over 1 eV, and the worst by 3.9 eV. Sorted afterwards, those with a face that is said to be made neutral by a partly filled plane, or with a warning of a field, did no better than predicting no change, and those with a gap of over 6 eV were about 1.2 eV off. The work and the dipole are unchecked. About a fifth of the library was added after this comparison: most of its magnets, ordered alloys and semimetals, every crystal of over 24 atoms, and those with Pr, Nd or a noble gas.", "properties": {"valence offset": {"bar": "missed, with a mean error in a change of 0.92 eV, against a bar of 0.35 and 1.76 for predicting no change", "least_change_taken_as_resolved": "0.95 eV"}, "conduction offset": {"bar": "missed, with a mean error in a change of 0.70 eV, against a bar of 0.35 and 1.42 for predicting no change", "least_change_taken_as_resolved": "0.95 eV"}}}, "known_limit": "Our DFT code often warns that a k-mesh, which is shifted off Γ, lacks the crystal's symmetry. For 107 bulk crystals with that warning, the HSE06 gaps were within 0.1 eV of VASP's. Its effect on the slabs is untested.", "no_result": "The band edges of bulk GeSb₄Te₇ couldn't be calculated, so no DFT was run on the interface. The electrons did not reach self-consistency.", "run_times": ["structure search with the learned potential PET-MAD and D3 (104 atoms): 242 s on 16 vCPUs (AMD EPYC).", "r²SCAN+rVV10 potentials and edges of a bulk crystal in our DFT code, 2 runs (2 to 12 atoms): 6 to 17 s each on 16 vCPUs (AMD EPYC, Intel Xeon).", "HSE06 band edges of a bulk crystal in our DFT code, 2 runs (2 to 12 atoms): 11 to 36 s each on 16 vCPUs (AMD EPYC, Intel Xeon)."]}